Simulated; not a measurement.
{"formula": "EuAu3", "space_group": "Cmcm", "property": "Bader charges", "method": {"name": "r²SCAN, with Bader's analysis of the density", "program": "our DFT code", "known_error": "In our tests on over 100 crystals, our DFT code's and VASP's mean charges of an element differed by 0.01 e in the median, and by about 0.3 e at most, in perchlorates, where our DFT code's match a calculation with all the electrons."}, "notes": ["A Bader charge is not an oxidation state: in a salt it's usually smaller, and in an alloy it also counts how the atoms share the space.", "Our own script averages the atoms' charges, and gives any maximum of the density on a bond between two like atoms of a non-metal or metalloid to those atoms.", "Electrons between the atoms, as in an electride, count as an atom's unless the density has a maximum there.", "The values leave out spin–orbit coupling.", "The remaining notes are on the crystal's structure and ground state.", "r²SCAN puts Eu's filled 4f levels too high, which narrows the gap of a compound of divalent Eu or closes it, and its volume can be 5% too small.", "r²SCAN can choose the wrong magnetic order in a metal."], "caution": "The crystal's structure or ground state is in some doubt; see the notes after the results.", "values": {"mean_charges_e": {"Eu": 1.49, "Au": -0.5}, "mean_basin_volumes_Å3": {"Eu": 19.0, "Au": 23.0}}, "structure": {"cell": {"a": 4.485, "b": 10.617, "c": 7.39}, "sites": [["Eu", "4c", 0, 0.0779, 0.25], ["Au", "4c", 0, 0.7838, 0.25], ["Au", "8f", 0, 0.3766, 0.0572]], "relaxed_in": "r²SCAN", "starting_structure": "a guess, made by putting other elements into another crystal's structure, and relaxing or resizing it with learned potentials"}, "ground_state": {"method": "r²SCAN", "program": "our DFT code", "energy_above_hull_meV_per_atom": 0, "magnetic_order": "antiferromagnetic"}, "notes_on_the_results": {"notes": ["The remaining notes are on the crystal's structure and ground state.", "Spin–orbit coupling takes the ground state's density of states at the Fermi level from 0.47 to 0.71 per eV per atom. So large a change may come from a sharp peak, and is then unreliable."]}, "run_times": {"this_property": ["Our DFT code, r²SCAN single point with Bader charges (16 atoms, 288 k-points, spin-polarised): 5.2 min on 16 vCPUs (Intel Xeon)."]}}